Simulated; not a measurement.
{"series": "Selective deposition: Ru(C₆H₆)(chd) [(benzene)(1,3-cyclohexadiene)ruthenium] on a layer of each inhibitor on methylated amorphous SiO₂ (a model of SiOCH), with 2.8 Si–CH₃ and 1.4 OH per nm²", "what_changes": "the inhibitor", "about": "These values are gathered from the members' own records, and the series may have further members that aren't given here. A pair of members is compared in the methods that have both. The methods disagree on it if two put it in opposite orders, each by more than any stated margin, and it's otherwise too close to tell if one is within that margin. Signs are counted likewise. A percentage is null where the mean size is within the margin. Agreement between methods doesn't show that they're right.", "quantities": [{"quantity": "the whole precursor's adsorption energy on the full layer, in eV", "methods_and_checks": ["Plane-wave PAW DFT on slabs in the DFT code. Learned potentials proposed the structures, r²SCAN+rVV10 converged them, and any other method is a single point on those. Energies have no zero-point terms. Each member has the fastest of its searched reactions, by transition-state theory at 250 °C and 10 Pa, so the sort can change along the series. A product can fall back until its by-product leaves, or until a further step uses it up, which is assumed to take a second. An H atom that splits off an arriving molecule on a metal is assumed not to return. The layer is one packing in a small periodic cell, on an ideal slab, and a missing molecule repeats in every cell. A real layer has a range of gaps, and boundaries and dirt, and can spread aside to make room. A co-reactant can also change it, as by hydrolysing a silane's remaining ligands. So these numbers don't say whether a real film grows. No barrier in a layer has been checked against a measurement. Forty cases on layers were searched again, from another seed and with twice the effort. In r²SCAN+rVV10, 76 bound states moved by 0.06 eV on average (5% of the binding), and three were lower by 0.2 to 0.9 eV. 126 reactions' tops moved by 0.15 eV (13% of their mean distance from the gas's level): 12 were lower by 0.2 to 1.3 eV, and 14 higher by 0.2 to 1.0. So the fastest rate at 250 °C moved over a hundredfold on 17 of 75 faces. Both searches share their potentials and their rules for sites, and can miss the same path. These are calculated steps on ideal slabs, and no forecast of whether or where a film grows, even where the methods agree. A rule that we built on such steps called 22 of 50 published cases of selective deposition rightly (44%), where always saying “no selectivity” gets 25."], "members": [{"member": "SiMe₂(NMe₂)₂ [bis(dimethylamino)dimethylsilane]", "r²SCAN+rVV10": -0.67, "rev-vdW-DF2": -0.61, "optB88-vdW": -0.89, "HSE06-D3(BJ)": -0.77, "ωB97M-V": -0.77}, {"member": "SiMe₃(NMe₂) [(dimethylamino)trimethylsilane]", "r²SCAN+rVV10": -0.63, "rev-vdW-DF2": -0.57, "optB88-vdW": -0.83, "HSE06-D3(BJ)": -0.74, "ωB97M-V": -0.72}]}, {"quantity": "the energy of the fastest reaction's top on the full layer, from the reactants, in eV", "methods_and_checks": ["Plane-wave PAW DFT on slabs in the DFT code. Learned potentials proposed the structures, r²SCAN+rVV10 converged them, and any other method is a single point on those. Energies have no zero-point terms. Each member has the fastest of its searched reactions, by transition-state theory at 250 °C and 10 Pa, so the sort can change along the series. A product can fall back until its by-product leaves, or until a further step uses it up, which is assumed to take a second. An H atom that splits off an arriving molecule on a metal is assumed not to return. The layer is one packing in a small periodic cell, on an ideal slab, and a missing molecule repeats in every cell. A real layer has a range of gaps, and boundaries and dirt, and can spread aside to make room. A co-reactant can also change it, as by hydrolysing a silane's remaining ligands. So these numbers don't say whether a real film grows. No barrier in a layer has been checked against a measurement. Forty cases on layers were searched again, from another seed and with twice the effort. In r²SCAN+rVV10, 76 bound states moved by 0.06 eV on average (5% of the binding), and three were lower by 0.2 to 0.9 eV. 126 reactions' tops moved by 0.15 eV (13% of their mean distance from the gas's level): 12 were lower by 0.2 to 1.3 eV, and 14 higher by 0.2 to 1.0. So the fastest rate at 250 °C moved over a hundredfold on 17 of 75 faces. Both searches share their potentials and their rules for sites, and can miss the same path. These are calculated steps on ideal slabs, and no forecast of whether or where a film grows, even where the methods agree. A rule that we built on such steps called 22 of 50 published cases of selective deposition rightly (44%), where always saying “no selectivity” gets 25."], "members": [{"member": "SiMe₂(NMe₂)₂ [bis(dimethylamino)dimethylsilane]", "note": "O–H* + Ru(C₆H₆)(chd) → O–Ru(C₆H₆)(chd·H)*.", "r²SCAN+rVV10": 1.5, "rev-vdW-DF2": 1.56, "optB88-vdW": 1.13, "HSE06-D3(BJ)": 1.5, "ωB97M-V": 1.63}, {"member": "SiMe₃(NMe₂) [(dimethylamino)trimethylsilane]", "note": "O–H* + Ru(C₆H₆)(chd) → O–Ru(C₆H₆)(chd·H)*.", "r²SCAN+rVV10": 1.02, "rev-vdW-DF2": 1.11, "optB88-vdW": 0.73, "HSE06-D3(BJ)": 1.11, "ωB97M-V": 1.17}]}]}